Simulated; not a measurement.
{"formula": "Ag2Po", "space_group": "P2_1/c", "property": "orbital make-up of the electronic states", "method": {"name": "r²SCAN, with Löwdin's projections of the states", "program": "our DFT code", "known_error": "In our tests on 61 crystals, our DFT code and VASP agreed within 0.05 eV on a centre and 1 point on a share nine times in ten, but another choice of orbitals often changes a share by 10 to 60% of itself, and typically moves a centre by 0.1 eV, or by 0.3 for an early metal's d and 0.7 for a metal's p."}, "notes": ["Our DFT code projects the states on free atoms' orbitals, made orthogonal by Löwdin's method, and our own script averages over energy, so counts and shares are approximate.", "A shell's centre is the mean energy of the middle 80% of its filled states, over all its element's atoms, and its marks are the means around their 10% and 90% points. Its count includes its share of the bonds, so a formally empty shell has one too.", "Energies are from the Fermi level, and states are counted down to −12 eV, or −17 for Po 6p. A shell may have gaps between its marks, so its centre is a mean and needn't be a level. Weight in a distant band can pull a mark far out, and the centre too.", "Densities of states are of both spins, and are converged to about 5%, except beside narrow peaks and in dips. Those at the Fermi level are averaged over about 0.1 eV, so beside a steep edge they take in its tail.", "The rest of the states lies in shells that aren't named, such as most elements' outer s, or in no orbital, as between the atoms. Most metals' empty p shells aren't projected on, so their neighbours' counts and shares take in part of that weight.", "These states are calculated without spin–orbit coupling, which would split Po 6p.", "The remaining notes are on the crystal's structure and ground state.", "Nearly all the compounds of Po from which the hull is built are copies of like elements' compounds, so a missing competing phase is likelier than usual."], "caution": "The crystal's structure or ground state is in some doubt; see the notes after the results.", "structure": {"cell": {"a": 8.337, "b": 4.586, "c": 9.367, "beta": 125.27}, "sites": [["Ag", "4e", 0.0323, 0.1108, 0.3737], ["Ag", "4e", 0.3237, 0.6403, 0.4729], ["Po", "4e", 0.2797, 0.143, 0.2396]], "relaxed_in": "r²SCAN", "starting_structure": "a guess, made by putting other elements into another crystal's structure, with its cell estimated from like compounds, by learned potentials and a fit to DFT's volumes"}, "values": {"filled_shells": {"Ag 4d": {"electrons_per_atom": 9.9, "centre_eV": -4.55, "lower_mark_eV": -5.5, "upper_mark_eV": -3.4}, "Po 6p": {"electrons_per_atom": 4.6, "centre_eV": -2.87, "lower_mark_eV": -5.7, "upper_mark_eV": -0.6}}, "states_at_the_fermi_level_per_eV_per_atom": 0.058, "mean_states_per_eV_per_atom_in_ranges_from_the_fermi_level": {"−1.5 to 0 eV": 0.45, "−0.3 to 0 eV": 0.21, "0 to 0.3 eV": 0.024, "0 to 1.5 eV": 0.17}, "shares_at_the_fermi_level_percent": {"Po 6p": 75, "Ag 4d": 16, "the rest": 9}, "states_at_the_fermi_level_per_eV_per_atom_of_its_element": {"Ag 4d": 0.014, "Po 6p": 0.13}}, "ground_state": {"method": "r²SCAN", "program": "our DFT code", "energy_above_hull_meV_per_atom": 7, "magnetic_order": "none"}, "notes_on_the_results": {"notes": ["Within 1.5 eV of the Fermi level the density of states, per eV and atom and averaged over about 0.1 eV, is highest (0.59) at −1.10 eV. Within 1.5 eV of the Fermi level it is lowest (0.023) at +0.15 eV.", "The remaining notes are on the crystal's structure and ground state.", "The ground state's bands, in r²SCAN, touch or overlap only slightly, and that functional can close a real gap.", "Spin–orbit coupling takes the ground state's density of states at the Fermi level from 0.06 to 0.04 per eV per atom."]}, "run_times": {"this_property": ["Our DFT code, r²SCAN single point with density of states (12 atoms, 200 k-points, 1,134-point k-mesh for the density of states): 2.8 min on 16 vCPUs (Intel Xeon)."]}}